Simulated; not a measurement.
{"material": "P-6m2 MoP(0001) on Pbcn MgNb₂O₆(100)", "family": "metals on semiconductors and insulators", "design": {"substrate": "MgNb2O6", "film": "MoP", "fit": 1}, "method": "One abrupt interface between two stoichiometric slabs in vacuum, at 0 K, with the film strained to the substrate. Indices are on the axes of each space group's standard setting. Each crystal was relaxed beforehand in r²SCAN+rVV10 in VASP. The learned potential PET-MAD ranked its faces and endings, and with D3 chose the arrangement, and but for magnetic metals and some other magnets set the film's thinning and inner displacements and each slab's far face, which DFT holds as they are. r²SCAN+rVV10 in our DFT code (PAW, 480 eV, dipole correction) relaxed up to 6 Å on each side of the interface, and the same atoms of each slab alone, for up to three pairs of endings. The values are those of the pair with the highest work of separation less the cost of its two cuts, which is the potential's less what the bare slabs gain in DFT. Band edges are those of the unstrained bulk crystals in HSE06, plus any spin–orbit shift from r²SCAN in VASP, lined up by the atoms' potentials in each slab's middle, and followed to the interface along any field there.", "check_against_measurements": {"summary": "The barriers were compared with published measurements on 249 pairs, whatever face was measured and with a pair's two barriers related by its measured gap, and were 0.45 eV off for electrons and 0.53 for holes (root mean square), with the largest misses on wide gaps. Their differences between two substrates under one metal beat predicting none, though for electrons only narrowly without the gaps of over 5 eV, but those between two metals on one substrate didn't: they were 0.44 eV off against 0.38, though 70% of those measured at 0.2 eV or more had the right sign. The works were compared with those of 62 pairs, mostly from liquid drops on ceramics or glass and then raised by 28% (the median by which the solid metals' calculated surface energies exceed their liquids' measured surface tensions), and were 0.76 J/m² too high on average, most of all on nitrides, SiC and diamond, and their differences were worse than predicting none (1.04 against 0.54 J/m²). The dipole is unchecked. Where two metals' barriers were calculated to differ by 0.65 eV or more, the measured difference was typically a third of that, so a ranking of metals is the calculation's, and may not hold in real contacts. The 25 electron barriers that were calculated at 0.6 eV or less, with 1.5 eV or more for holes, were 0.5 eV too low on average. About a fifth of the library was added after this comparison: most of its magnets, ordered alloys and semimetals, every crystal of over 24 atoms, and those with Pr, Nd or a noble gas. Eleven electron barriers with those metals, seven of them Cr's, were then 0.77 eV off, or 0.43 without Cr on BN, which was 2.2 eV too low. Three more were stopped unfinished.", "properties": {"electron barrier": {"bar": "missed, with an error in a change of substrate of 0.63 eV, against a bar of 0.40 and 1.31 for predicting no change", "least_change_taken_as_resolved": "0.65 eV"}, "hole barrier": {"bar": "missed, with an error in a change of substrate of 0.80 eV, against a bar of 0.40 and 1.71 for predicting no change", "least_change_taken_as_resolved": "0.8 eV"}}, "failed": {"a barrier's change between two metals on one substrate": "an error of 0.44 eV, against a bar of 0.40 and 0.38 for predicting no change", "work of separation": "an error in a change of 1.04 J/m², against a bar of 0.45 and 0.54 for predicting no change"}}, "known_limit": "Against measurements of liquid metals on crystals with a gap, this method's works of separation did worse than predicting no change. They are those of ideal, clean faces, and can be many times the measured ones, above all on diamond, SiC and nitrides.", "warnings": ["Only those faces of MgNb₂O₆ that have small cells were tried, so it may have one of lower energy.", "Nothing tests how far the two crystals would react in time, or whether this interface could be grown. Other faces, endings or oxygen contents can give very different values."], "caution": "Some of these results are doubtful; see the notes after them.", "substrate": {"formula": "MgNb2O6", "space_group": "Pbcn", "lattice_lengths_A": [14.157, 5.684, 5.014], "face": "(100)", "cells_in_the_ending": 1, "outer_planes_before_relaxing": "Mg, O₄ at 1.2 Å, Nb₂ at 2.3 Å (the cut goes through a plane of Mg₂, and leaves it partly filled, with Mg)", "on_the_relaxed_bare_face": "each element's outermost atom lies at a depth of 0.0 Å for Mg, 0.4 Å for O and 1.5 Å for Nb", "hse06_gap_eV": 5.18, "r2scan_rvv10_gap_without_spin_orbit_coupling_eV": 4.09, "spin_orbit_coupling_included": true, "bare_ionisation_energy_eV": 6.73, "bare_electron_affinity_eV": 1.55}, "film": {"formula": "MoP", "space_group": "P-6m2", "lattice_lengths_A": [3.229, 3.229, 3.18], "face": "(0001)", "cells_in_the_ending": 1, "outer_planes_before_relaxing": "Mo, P at 1.6 Å", "on_the_relaxed_bare_face": "each element's outermost atom lies at a depth of 0.0 Å for Mo and 1.4 Å for P", "note": "The lattice lengths are the unstrained crystal's, and the bare levels the strained film's.", "bare_work_function_eV": 4.16}, "fit": "6 cells of MoP(0001) on 2 of MgNb₂O₆(100), with [10-10] along [010], in 57.0 Å² and 156 atoms; the film is strained by +3.5% and +1.6% in the plane and −1.4% along its normal", "values": {"electron_barrier_eV": 0.52, "hole_barrier_eV": 4.66, "work_of_separation_J_per_m2": 1.54, "shortest_distance_across_A": 2.19, "interface_dipole_eV": 2.09}, "standard_errors": {}, "definitions": {"electron_barrier_eV": "The substrate's conduction edge less the Fermi level.", "hole_barrier_eV": "The Fermi level less the substrate's valence edge.", "work_of_separation_J_per_m2": "The energy to part the interface into two relaxed slabs, with the film still strained.", "shortest_distance_across_A": "The shortest distance between an atom of the substrate and one of the film.", "interface_dipole_eV": "How far joining raises the film's levels against the substrate's, from where a common vacuum level puts them."}, "search": ["the learned potential PET-MAD, with D3's dispersion, relaxed 32 placings of 2 pairs of endings, and has a work of separation of 1.77 J/m² for this one", "MgNb₂O₆ ends, before relaxing and in one cell of its face, in Mg, O₄ at 1.2 Å, Nb₂ at 2.3 Å (the cut goes through a plane of Mg₂, and leaves it partly filled, with Mg)", "MoP ends, before relaxing and in one cell of its face, in Mo, P at 1.6 Å"], "other_endings": ["in the same DFT with MoP ending in P, Mo at 1.6 Å, which ranks 0.91 J/m² behind: electron barrier 3.88 eV, hole barrier 1.31 eV, dipole +0.14 eV and work of separation 0.67 J/m², with a bare work function of 5.57 eV for MoP and P–Mg nearest across (its joined cell's furthest atom, of Mg, moved 0.59 Å)"], "bonding": "shortest distance across 2.19 Å (Mo–O, the film's atom first); contacts within 1.17 times their covalent radii and 0.7 Å of both atoms' shortest: Mo–O 10.5 per nm² at 2.19–2.31 Å, Mo–Mg 8.8 per nm² at 2.61–2.91 Å", "structure": {"cell_A": [[0.0, 5.684, 0.0], [-10.029, 0.0, 0.0], [0.0, 0.0, 46.08]], "symbols": "Mg O O O O Nb Nb O O O O Nb Nb O O O O Mg Mg O O O O Nb Nb O O O O Nb Nb O O O O Mg Mg O O O O Nb Nb O O O O Nb Nb O O O O Mg Mg O O O O Nb Nb O O O O Nb Nb O O O O Mg Mg O O O O Nb Nb O O O O Nb Nb O O O O Mg Mg O O O O Nb Nb O O O O Nb Nb O O O O Mg P Mo P Mo P Mo P Mo P Mo P Mo P Mo P Mo P Mo P Mo P Mo P Mo P Mo P Mo P Mo P Mo P Mo P Mo P Mo P Mo P Mo P Mo P Mo P Mo", "substrate_atoms": 108, "positions_from_the_learned_potential_A": [[-1.02, 4.14, 6.72], [-1.82, 2.43, 7.06], [-4.35, 3.43, 7.24], [-4.96, 0.31, 7.28], [-2.35, 5.32, 7.34], [-1.31, 1.19, 8.23], [-3.79, 4.66, 8.41], [-2.96, 0.81, 9.47], [-0.44, 4.96, 9.55], [-0.4, 2.15, 9.68], [-2.89, 3.56, 9.72], [-3.78, 1.8, 10.91], [-1.26, 3.89, 10.92], [-2.15, 2.24, 11.83], [-4.65, 3.44, 11.83], [-4.57, 0.64, 12.05], [-2.07, 5.04, 12.05], [-1.25, 0.94, 13.17], [-3.76, 4.75, 13.17], [-0.44, 5.04, 14.29], [-2.95, 0.64, 14.29], [-2.87, 3.44, 14.52], [-0.36, 2.24, 14.52], [-1.24, 3.89, 15.43], [-3.75, 1.79, 15.43], [-4.61, 3.54, 16.63], [-2.1, 2.14, 16.63], [-2.1, 4.98, 16.8], [-4.61, 0.7, 16.8], [-3.75, 4.64, 18.0], [-1.24, 1.05, 18.0], [-0.36, 5.08, 18.91], [-2.87, 0.6, 18.91], [-2.95, 3.49, 19.13], [-0.44, 2.2, 19.13], [-3.76, 1.9, 20.25], [-1.25, 3.78, 20.25], [-2.07, 2.2, 21.37], [-4.57, 3.49, 21.37], [-4.65, 0.6, 21.6], [-2.15, 5.08, 21.6], [-1.3, 1.05, 22.52], [-3.78, 4.66, 22.46], [-2.9, 0.72, 23.77], [-0.39, 4.98, 23.77], [-0.48, 2.08, 24.03], [-2.95, 3.58, 23.96], [-3.87, 1.79, 25.11], [-1.3, 3.89, 25.08], [-2.6, 2.66, 26.33], [-4.9, 3.35, 25.9], [-4.51, 0.64, 26.39], [-1.75, 5.21, 26.32], [-3.62, 4.59, 26.57], [-6.03, 4.14, 6.72], [-6.83, 2.43, 7.06], [-9.36, 3.43, 7.24], [-9.98, 0.31, 7.28], [-7.37, 5.32, 7.34], [-6.32, 1.19, 8.23], [-8.81, 4.66, 8.41], [-7.97, 0.81, 9.47], [-5.46, 4.96, 9.55], [-5.41, 2.15, 9.68], [-7.9, 3.56, 9.72], [-8.8, 1.8, 10.91], [-6.28, 3.89, 10.92], [-7.16, 2.24, 11.83], [-9.67, 3.44, 11.83], [-9.59, 0.64, 12.05], [-7.08, 5.04, 12.05], [-6.27, 0.94, 13.17], [-8.78, 4.75, 13.17], [-5.46, 5.04, 14.29], [-7.96, 0.64, 14.29], [-7.88, 3.44, 14.52], [-5.37, 2.24, 14.52], [-6.26, 3.89, 15.43], [-8.77, 1.79, 15.43], [-9.63, 3.54, 16.63], [-7.12, 2.14, 16.63], [-7.12, 4.98, 16.8], [-9.63, 0.7, 16.8], [-8.77, 4.64, 18.0], [-6.26, 1.05, 18.0], [-5.37, 5.08, 18.91], [-7.88, 0.6, 18.91], [-7.96, 3.49, 19.13], [-5.46, 2.2, 19.13], [-8.78, 1.9, 20.25], [-6.27, 3.78, 20.25], [-7.08, 2.2, 21.37], [-9.59, 3.49, 21.37], [-9.67, 0.6, 21.6], [-7.16, 5.08, 21.6], [-6.3, 1.02, 22.47], [-8.83, 4.68, 22.46], [-7.95, 0.69, 23.72], [-5.36, 5.03, 23.64], [-5.48, 2.09, 23.87], [-8.1, 3.5, 23.92], [-8.81, 1.7, 25.13], [-6.35, 3.91, 24.84], [-7.41, 2.59, 26.2], [-9.98, 3.13, 26.27], [-9.14, 0.52, 26.49], [-6.87, 5.2, 25.93], [-8.49, 4.33, 26.6], [-0.09, 1.03, 39.36], [-0.09, 2.93, 37.82], [-0.09, 1.03, 36.25], [-0.09, 2.93, 34.68], [-0.08, 1.03, 33.12], [-0.08, 2.96, 31.58], [-0.19, 1.08, 30.02], [-0.09, 2.93, 28.53], [-3.43, 1.03, 39.36], [-3.43, 2.93, 37.82], [-3.43, 1.03, 36.25], [-3.43, 2.93, 34.68], [-3.45, 1.04, 33.1], [-3.43, 2.93, 31.54], [-3.4, 0.97, 29.97], [-3.18, 2.76, 28.51], [-1.76, 3.87, 39.36], [-1.76, 0.09, 37.82], [-1.76, 3.87, 36.25], [-1.76, 0.09, 34.68], [-1.77, 3.86, 33.12], [-1.78, 0.07, 31.59], [-1.72, 3.9, 29.94], [-1.74, 0.08, 28.48], [-6.77, 1.03, 39.36], [-6.77, 2.93, 37.82], [-6.77, 1.03, 36.25], [-6.77, 2.93, 34.68], [-6.76, 1.04, 33.08], [-6.75, 2.95, 31.52], [-6.77, 1.02, 29.94], [-6.91, 2.78, 28.4], [-5.1, 3.87, 39.36], [-5.1, 0.09, 37.82], [-5.1, 3.87, 36.25], [-5.1, 0.09, 34.68], [-5.1, 3.87, 33.08], [-5.11, 0.07, 31.53], [-5.09, 3.84, 29.71], [-5.04, 0.27, 28.47], [-8.44, 3.87, 39.36], [-8.44, 0.09, 37.82], [-8.44, 3.87, 36.25], [-8.44, 0.09, 34.68], [-8.42, 3.87, 33.1], [-8.44, 0.09, 31.56], [-8.43, 3.91, 29.88], [-8.6, 0.32, 28.58]], "relaxed_positions_A": [[-1.02, 4.14, 6.72], [-1.82, 2.43, 7.06], [-4.35, 3.43, 7.24], [-4.96, 0.31, 7.28], [-2.35, 5.32, 7.34], [-1.31, 1.19, 8.23], [-3.79, 4.66, 8.41], [-2.96, 0.81, 9.47], [-0.44, 4.96, 9.55], [-0.4, 2.15, 9.68], [-2.89, 3.56, 9.72], [-3.78, 1.8, 10.91], [-1.26, 3.89, 10.92], [-2.15, 2.24, 11.83], [-4.65, 3.44, 11.83], [-4.57, 0.64, 12.05], [-2.07, 5.04, 12.05], [-1.25, 0.94, 13.17], [-3.76, 4.75, 13.17], [-0.44, 5.04, 14.29], [-2.95, 0.64, 14.29], [-2.87, 3.44, 14.52], [-0.36, 2.24, 14.52], [-1.24, 3.89, 15.43], [-3.75, 1.79, 15.43], [-4.61, 3.54, 16.63], [-2.1, 2.14, 16.63], [-2.1, 4.98, 16.8], [-4.61, 0.7, 16.8], [-3.75, 4.64, 18.0], [-1.24, 1.05, 18.0], [-0.36, 5.08, 18.91], [-2.87, 0.6, 18.91], [-2.95, 3.49, 19.13], [-0.44, 2.2, 19.13], [-3.76, 1.9, 20.25], [-1.25, 3.78, 20.25], [-2.07, 2.2, 21.37], [-4.57, 3.49, 21.37], [-4.65, 0.6, 21.6], [-2.15, 5.08, 21.6], [-1.28, 1.06, 22.55], [-3.76, 4.65, 22.48], [-2.89, 0.73, 23.77], [-0.37, 5.01, 23.77], [-0.47, 2.09, 24.02], [-2.97, 3.6, 23.97], [-3.87, 1.8, 25.12], [-1.29, 3.87, 25.09], [-2.6, 2.67, 26.34], [-4.91, 3.34, 25.93], [-4.52, 0.65, 26.38], [-1.71, 5.2, 26.35], [-3.61, 4.61, 26.54], [-6.03, 4.14, 6.72], [-6.83, 2.43, 7.06], [-9.36, 3.43, 7.24], [-9.98, 0.31, 7.28], [-7.37, 5.32, 7.34], [-6.32, 1.19, 8.23], [-8.81, 4.66, 8.41], [-7.97, 0.81, 9.47], [-5.46, 4.96, 9.55], [-5.41, 2.15, 9.68], [-7.9, 3.56, 9.72], [-8.8, 1.8, 10.91], [-6.28, 3.89, 10.92], [-7.16, 2.24, 11.83], [-9.67, 3.44, 11.83], [-9.59, 0.64, 12.05], [-7.08, 5.04, 12.05], [-6.27, 0.94, 13.17], [-8.78, 4.75, 13.17], [-5.46, 5.04, 14.29], [-7.96, 0.64, 14.29], [-7.88, 3.44, 14.52], [-5.37, 2.24, 14.52], [-6.26, 3.89, 15.43], [-8.77, 1.79, 15.43], [-9.63, 3.54, 16.63], [-7.12, 2.14, 16.63], [-7.12, 4.98, 16.8], [-9.63, 0.7, 16.8], [-8.77, 4.64, 18.0], [-6.26, 1.05, 18.0], [-5.37, 5.08, 18.91], [-7.88, 0.6, 18.91], [-7.96, 3.49, 19.13], [-5.46, 2.2, 19.13], [-8.78, 1.9, 20.25], [-6.27, 3.78, 20.25], [-7.08, 2.2, 21.37], [-9.59, 3.49, 21.37], [-9.67, 0.6, 21.6], [-7.16, 5.08, 21.6], [-6.3, 1.02, 22.48], [-8.83, 4.67, 22.49], [-7.93, 0.66, 23.73], [-5.35, 5.04, 23.65], [-5.49, 2.08, 23.88], [-8.11, 3.5, 23.94], [-8.8, 1.69, 25.15], [-6.35, 3.92, 24.86], [-7.43, 2.59, 26.21], [-10.0, 3.11, 26.32], [-9.14, 0.52, 26.5], [-6.87, 5.19, 25.95], [-8.51, 4.33, 26.6], [-0.08, 1.03, 39.36], [-0.08, 2.93, 37.83], [-0.08, 1.03, 36.25], [-0.08, 2.93, 34.68], [-0.08, 1.03, 33.13], [-0.06, 2.95, 31.59], [-0.17, 1.06, 30.03], [-0.09, 2.92, 28.57], [-3.42, 1.03, 39.36], [-3.42, 2.93, 37.83], [-3.42, 1.03, 36.25], [-3.42, 2.93, 34.68], [-3.44, 1.03, 33.11], [-3.43, 2.93, 31.55], [-3.39, 0.97, 29.95], [-3.19, 2.82, 28.53], [-1.75, 3.87, 39.36], [-1.75, 0.09, 37.83], [-1.75, 3.87, 36.25], [-1.75, 0.09, 34.68], [-1.76, 3.85, 33.13], [-1.77, 0.07, 31.59], [-1.72, 3.88, 29.97], [-1.71, 0.02, 28.5], [-6.76, 1.03, 39.36], [-6.76, 2.93, 37.83], [-6.76, 1.03, 36.25], [-6.76, 2.93, 34.68], [-6.75, 1.04, 33.1], [-6.75, 2.94, 31.53], [-6.75, 1.01, 29.95], [-6.88, 2.78, 28.44], [-5.09, 3.87, 39.36], [-5.09, 0.09, 37.83], [-5.09, 3.87, 36.25], [-5.09, 0.09, 34.68], [-5.09, 3.87, 33.09], [-5.09, 0.06, 31.54], [-5.09, 3.84, 29.72], [-5.04, 0.25, 28.48], [-8.43, 3.87, 39.36], [-8.43, 0.09, 37.83], [-8.43, 3.87, 36.25], [-8.43, 0.09, 34.68], [-8.41, 3.87, 33.11], [-8.43, 0.09, 31.58], [-8.41, 3.93, 29.87], [-8.57, 0.32, 28.6]], "largest_force_eV_per_A": 0.036}, "notes_on_the_results": {"warnings": ["MgNb₂O₆'s bare levels, and so the dipole, are those of its partly filled plane, and may be far from a real surface's. So may the line-up, where the crystals hardly bond."]}, "run_times": ["structure search with the learned potential PET-MAD and D3 (156 atoms): 295 s on 16 vCPUs (AMD EPYC).", "r²SCAN+rVV10 potentials and edges of a bulk crystal in our DFT code (36 atoms): 7 s on 16 vCPUs (AMD EPYC).", "HSE06 band edges of a bulk crystal in our DFT code (36 atoms): 15 s on 60 vCPUs (AMD EPYC).", "r²SCAN+rVV10 relaxation of a slab in our DFT code, 5 runs (48 to 156 atoms): 58 to 398 s each on 16 vCPUs (AMD EPYC, Intel Xeon).", "r²SCAN+rVV10 single point of a slab in our DFT code, 5 runs (48 to 156 atoms): 22 to 415 s each on 16 vCPUs (AMD EPYC)."]}